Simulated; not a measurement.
{"formula": "YHfGe4", "space_group": "Amm2", "property": "Bader charges", "method": {"name": "r²SCAN, with Bader's analysis of the density", "program": "our DFT code", "known_error": "In our tests on over 100 crystals, our DFT code's and VASP's mean charges of an element differed by 0.01 e in the median, and by about 0.3 e at most, in perchlorates, where our DFT code's match a calculation with all the electrons."}, "notes": ["Sites are numbered by element in the order of the structure's list, and are given only where an element's atoms differ by 0.05 e or more.", "A Bader charge is not an oxidation state: in a salt it's usually smaller, and in an alloy it also counts how the atoms share the space.", "Our own script averages the atoms' charges, and gives any maximum of the density on a bond between two like atoms of a non-metal or metalloid to those atoms.", "Electrons between the atoms, as in an electride, count as an atom's unless the density has a maximum there.", "The values leave out spin–orbit coupling."], "values": {"mean_charges_e": {"Y": 1.61, "Hf": 1.54, "Ge": -0.79}, "charges_of_unlike_sites_e": {"Ge1": -0.63, "Ge2": -0.86, "Ge3": -1.04, "Ge4": -0.62}, "mean_basin_volumes_Å3": {"Y": 15.4, "Hf": 14.6, "Ge": 21.8}}, "structure": {"cell": {"a": 3.795, "b": 3.873, "c": 15.929}, "sites": [["Y", "2a", 0, 0, 0], ["Hf", "2b", 0.5, 0, 0.2153], ["Ge", "2a", 0, 0, 0.3533], ["Ge", "2a", 0, 0, 0.6716], ["Ge", "2b", 0.5, 0, 0.5674], ["Ge", "2b", 0.5, 0, 0.85]], "relaxed_in": "r²SCAN", "starting_structure": "a guess, made by putting other elements into another crystal's structure, and relaxing or resizing it with learned potentials"}, "ground_state": {"method": "r²SCAN", "program": "our DFT code", "energy_above_hull_meV_per_atom": 1, "magnetic_order": "none"}, "run_times": {"this_property": ["Our DFT code, r²SCAN single point with Bader charges (6 atoms, 800 k-points): 43 s on 4 vCPUs (AMD EPYC)."]}}